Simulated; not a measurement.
{"property": "how strain changes a point defect's energies", "host": "β-Ga2O3", "formula": "Ga2O3", "defect": "In on a site of Ga paired with an interstitial O", "symbol": "In_Ga–O_i", "method": "Plane-wave PAW DFT, in a supercell of 170 sites with one k-point away from Γ, Gaussian smearing of 0.01 eV and no symmetry, at 0 K and without vibrations, dispersion or spin–orbit coupling. Each charge starts from its own lowest site, structure and spin, which a search of many sites, rebonded shapes and random moves had found in r²SCAN and HSE06, without strain and with an older build. HSE06 relaxed the atoms to 0.005 eV/Å without strain, and to 0.01 at each strain of the series. DD-r²SCAN and r²SCAN each moved the atoms again, without strain. Each method has its own lattice and elastic constants, and its cutoff's middle is 510 eV in HSE06, 570 eV in DD-r²SCAN and 570 eV in r²SCAN. DD-r²SCAN is a dielectric-dependent global hybrid on r²SCAN, whose 26.5% of exact exchange is the inverse of r²SCAN's optical permittivity. G₀W₀ gives only the slope of the host's gap, on r²SCAN's orbitals and lattice and among 4×2×2 k-points, and warned that its gap or screening isn't converged. Each relaxed cell was searched for lower electronic states, with an open shell's net spin held. A strained one starts from the unstrained structure and magnetic order, so another form may come lower under strain. Dipoles come from the stress less the perfect supercell's, averaged over the defect's own symmetry. Charged formation energies have Kumagai and Oba's correction, with r²SCAN's static permittivity and its slope in the strain. Their dipoles take the band edge's own slope, in place of the program's estimated offset.", "known_error": "Against measurements, and as a share of their mean size, HSE06 missed the volumes of 12 dopants in Si, Ge, GaAs and diamond by 20% on average, the pressure shifts of 16 levels in Si, Ge, GaAs and InP by 19%, and the traceless dipoles of 6 defects in Si and diamond by 26%, with every clear sign right. Most of those levels' shifts are largely the band's own. No other host was checked, and so no oxide or nitride.", "definitions": "Strain and stress are positive in tension. The conventional cell's a lies along x and its b in the plane of x and y, and tensors are listed as xx, yy, zz, yz, xz and xy. The elastic dipole is minus the formation energy's slope in the strain, with the atoms' chemical potentials fixed. The relaxation volume is that energy's slope in the pressure, where 1 Å³ is 6.24 meV/GPa. It's the crystal's change of volume at a fixed number of sites. An atom's listed neighbours are only its nearest, and may leave out bonds that are over about a tenth longer. A charged defect's values depend on where its electrons go, and have the Fermi level tied to the valence band's top unless they name the conduction band. Where a strain splits either edge, dipoles and slopes take its mean, while the series takes the highest valence state and the lowest conduction one. Under biaxial strain the crystal is a film on the named plane with a free face, and under uniaxial stress a bar along the named direction with free sides, both by linear elasticity. The values hold only for the printed form and its copies under the host's symmetry. Any form on an unlike site or along an unlike bond wasn't strained, though it can lie close in energy and have slopes of the other sign.", "notes": ["At the charge +1: In the search this pair lay above its separated parts at every Fermi level, so it isn't bound, and would last only while they can't move.", "At the charge 0: In the search this pair lay above its separated parts at every Fermi level, so it isn't bound, and would last only while they can't move.", "By the search it can also take the charge +2, at which it wasn't strained.", "All the methods share a supercell and k-point that needn't have the host's symmetry. Where an unpaired electron has nearly equal orbitals to choose from, that can pick one or turn the dipole.", "At a biaxial strain of -2% in HSE06, the charge -2 may have changed its form, as an atom moved 0.50 Å."], "host_crystal": {"space_group": "C2/m", "a_b_c_Å": {"HSE06": [12.279, 3.042, 5.808], "DD-r²SCAN": [12.163, 3.017, 5.77], "r²SCAN": [12.256, 3.04, 5.809]}, "β_in_HSE06_degrees": 103.8, "volume_per_atom_Å3": {"HSE06": 10.53, "DD-r²SCAN": 10.28, "r²SCAN": 10.51}, "bulk_modulus_GPa": {"HSE06": 181, "DD-r²SCAN": 197, "r²SCAN": 181}, "elastic_constants_in_HSE06_GPa": {"C11": 246, "C12": 127, "C13": 135, "C15": -19, "C22": 357, "C23": 81, "C25": 14, "C33": 358, "C35": 8, "C44": 52, "C46": 18, "C55": 76, "C66": 99}, "band_gap_eV": {"HSE06": 4.19, "DD-r²SCAN": 5.74, "r²SCAN": 3.02}, "gap_under_pressure_meV_per_GPa": {"HSE06": 46.3, "DD-r²SCAN": 44.7, "r²SCAN": 45.0, "G₀W₀": 53.8}, "dipole_to_add_per_unit_charge_for_the_conduction_band_in_HSE06_eV": [8.4, 7.8, 9.0, 0.0, -0.6, 0.0]}, "states": [{"charge": 1, "net_spin_μB": 1, "structure_in_HSE06": {"point_group_within_0.04_Å": "m", "in_words": "One In has 6 O at 2.08 to 2.20 Å, and lies on a site of Ga, which in the perfect crystal has 6 neighbours at a mean 2.00 Å. One O lies between the sites, with 1 O at 1.33 Å. The host's other largest moves are Ga by 0.40 Å. The largest moments, in μB, are 0.60 on O and 0.21 on O.", "nearest_atoms_Å": ["In -0.79 0.00 0.99", "O 0.81 0.00 -0.99", "O 2.12 0.01 -1.21", "O -2.84 -0.01 0.66", "O -0.52 1.72 -0.19", "O -0.52 -1.73 -0.19", "O 1.22 0.00 1.81", "O -0.92 -1.61 2.49", "O -0.92 1.61 2.49", "Ga 2.68 0.00 0.74"]}, "Bader_charges_and_volumes_in_HSE06": "In +2.04 e and 10.6 Å³; O -0.28 e and 9.5 Å³; the perfect host's Ga +2.01 e and 7.7 Å³; the perfect host's O -1.34 e and 12.4 Å³", "elastic_dipole_eV": {"HSE06": [16.2, 21.0, 20.2, 0.0, 0.7, 0.0], "DD-r²SCAN": [17.6, 22.5, 21.1, 0.0, 0.7, 0.0], "r²SCAN": [15.5, 20.4, 19.9, 0.0, 0.4, 0.0]}, "relaxation_volume_Å3": {"HSE06": 16.6, "DD-r²SCAN": 16.2, "r²SCAN": 16.0}, "relaxation_volume_with_the_Fermi_level_at_the_conduction_band_Å3": {"HSE06": 24.0, "DD-r²SCAN": 23.4, "r²SCAN": 23.2}, "slopes_of_the_formation_energy": {"meV_per_%_of_biaxial_strain": {"(0 0 1)": {"HSE06": -251, "DD-r²SCAN": -270, "r²SCAN": -234}}, "meV_per_%_of_strain_under_uniaxial_stress": {"[1 0 0]": {"HSE06": -38, "DD-r²SCAN": -45, "r²SCAN": -31}}}}, {"charge": 0, "net_spin_μB": 0, "structure_in_HSE06": {"point_group_within_0.1_Å": "1", "in_words": "One In has 7 O at 2.07 to 2.28 Å, and lies on a site of Ga, which in the perfect crystal has 6 neighbours at a mean 2.00 Å. One O has 1 O at 1.49 Å and 2 Ga at 1.90 to 1.99 Å, and lies 0.58 Å from a site of O, which in the perfect crystal has 3 neighbours at a mean 1.91 Å. One O lies between the sites, with 1 O at 1.49 Å and 1 Ga at 1.98 Å.", "nearest_atoms_Å": ["In -0.34 -1.01 0.94", "O -0.45 0.87 -0.25", "O 0.76 0.13 -0.70", "Ga -0.37 2.25 1.06", "Ga -0.44 0.55 -2.21", "O -2.37 -0.97 0.56", "O 0.07 -2.65 -0.29", "O 1.68 -0.98 1.68", "O -0.46 -2.60 2.40", "O -0.46 0.65 2.40"]}, "Bader_charges_and_volumes_in_HSE06": "In +2.05 e and 10.4 Å³; O -0.82 e and 9.7 Å³; O -0.70 e and 10.7 Å³", "elastic_dipole_eV": {"HSE06": [14.8, 19.5, 20.4, 0.1, -2.1, -0.7], "DD-r²SCAN": [15.8, 21.0, 21.3, 0.1, -2.2, -1.1], "r²SCAN": [14.8, 19.8, 20.1, 0.1, -1.9, -0.8]}, "relaxation_volume_Å3": {"HSE06": 15.6, "DD-r²SCAN": 15.2, "r²SCAN": 15.6}, "slopes_of_the_formation_energy": {"meV_per_%_of_biaxial_strain": {"(0 0 1)": {"HSE06": -216, "DD-r²SCAN": -231, "r²SCAN": -216}}, "meV_per_%_of_strain_under_uniaxial_stress": {"[1 0 0]": {"HSE06": -19, "DD-r²SCAN": -21, "r²SCAN": -17}}}}, {"charge": -2, "net_spin_μB": 0, "structure_in_HSE06": {"point_group_within_0.1_Å": "1", "in_words": "One In has 7 O at 2.12 to 2.28 Å, and lies on a site of Ga, which in the perfect crystal has 6 neighbours at a mean 2.00 Å. One O lies between the sites, with 2 Ga at 1.92 to 1.95 Å and 1 In at 2.15 Å. One O lies between the sites, with 3 Ga at 1.87 to 2.03 Å and 1 In at 2.16 Å. A site of O, which in the perfect crystal has 3 neighbours at a mean 1.91 Å, is empty, with 1 Ga at 1.61 Å, 1 In at 1.86 Å and 1 Ga at 2.15 Å from its middle. The host's other largest moves are O by 0.70 Å and O by 0.50 Å.", "nearest_atoms_Å": ["In -0.26 1.01 0.87", "O 1.14 0.23 -0.56", "O -0.98 -0.77 -0.11", "Ga -0.21 -0.42 -1.79", "Ga -0.47 -2.12 1.07", "Ga 2.75 0.96 0.20", "Ga -2.96 -0.56 0.32", "O -2.37 1.15 0.74", "O 0.10 2.79 -0.25", "O 1.70 1.08 1.83", "O -0.46 -0.58 2.48", "O -0.43 2.68 2.42", "O -2.44 -2.22 1.00", "O 3.16 1.12 -1.62"]}, "Bader_charges_and_volumes_in_HSE06": "In +2.02 e and 10.4 Å³; O -1.36 e and 12.3 Å³; O -1.34 e and 10.3 Å³", "elastic_dipole_eV": {"HSE06": [10.7, 23.3, 21.4, -0.5, -8.6, 1.8], "DD-r²SCAN": [11.4, 24.4, 22.3, -0.5, -9.4, 2.1], "r²SCAN": [11.6, 23.7, 21.3, -0.4, -8.3, 1.9]}, "relaxation_volume_Å3": {"HSE06": 15.1, "DD-r²SCAN": 14.5, "r²SCAN": 15.4}, "relaxation_volume_with_the_Fermi_level_at_the_conduction_band_Å3": {"HSE06": 0.2, "DD-r²SCAN": 0.1, "r²SCAN": 1.0}, "slopes_of_the_formation_energy": {"meV_per_%_of_biaxial_strain": {"(0 0 1)": {"HSE06": -199, "DD-r²SCAN": -203, "r²SCAN": -207}}, "meV_per_%_of_strain_under_uniaxial_stress": {"[1 0 0]": {"HSE06": 59, "DD-r²SCAN": 61, "r²SCAN": 52}}}}], "levels": [{"transition": "(+1/0)", "above_the_valence_band_eV": {"HSE06": 1.47, "DD-r²SCAN": 2.1, "r²SCAN": 0.6}, "growth_of_its_distance_from_the_valence_band_meV_per_GPa": {"HSE06": -6, "DD-r²SCAN": -6, "r²SCAN": -3}, "growth_of_its_distance_from_the_conduction_band_meV_per_GPa": {"HSE06": 52, "DD-r²SCAN": 51, "r²SCAN": 48}}, {"transition": "(0/-2)", "above_the_valence_band_eV": {"HSE06": 3.07, "DD-r²SCAN": 3.76, "r²SCAN": 2.13}, "growth_of_its_distance_from_the_valence_band_meV_per_GPa": {"HSE06": -2, "DD-r²SCAN": -2, "r²SCAN": 0}, "growth_of_its_distance_from_the_conduction_band_meV_per_GPa": {"HSE06": 48, "DD-r²SCAN": 47, "r²SCAN": 45}}], "agreement_of_the_methods": "Each of the defect's volumes and slopes has 3 methods. Of the 14 that aren't close to zero, they agree on every sign, and their range is a median 7% of the largest size. They agree on the order of the charges' volumes.", "series_in_HSE06": {"hydrostatic_pressure": {"volume_change_%": [-1.5, 0.0, 1.5], "pressure_GPa": [2.8, 0.0, -2.63], "band_gap_eV": [4.316, 4.19, 4.065], "charge_+1": {"change_in_formation_energy_meV": [285, 0, -278], "the_same_at_the_conduction_band_meV": [411, 0, -403], "mean_distance_from_In_to_its_6_nearest_O_Å": [2.136, 2.144, 2.153], "mean_distance_from_O_to_its_1_nearest_O_Å": [1.328, 1.327, 1.326]}, "charge_0": {"change_in_formation_energy_meV": [269, 0, -260], "mean_distance_from_In_to_its_7_nearest_O_Å": [2.162, 2.17, 2.18], "mean_distance_from_O_to_its_1_nearest_O_Å": [1.492, 1.493, 1.492]}, "charge_-2": {"change_in_formation_energy_meV": [254, 0, -250], "mean_distance_from_In_to_its_7_nearest_O_Å": [2.178, 2.186, 2.194], "mean_distance_from_O_to_its_2_nearest_Ga_Å": [1.929, 1.935, 1.94], "mean_distance_from_O_to_its_3_nearest_Ga_Å": [1.921, 1.929, 1.937]}, "(+1/0)_above_the_valence_band_eV": [1.453, 1.47, 1.487], "(0/-2)_above_the_valence_band_eV": [3.065, 3.072, 3.077]}, "biaxial_strain_on_(0 0 1)": {"strain_%": [-2.0, -1.0, 0.0, 1.0, 2.0], "stress_GPa": [-7.17, -3.62, 0.0, 3.62, 7.17], "volume_change_per_unit_strain": 1.39, "band_gap_eV": [4.386, 4.293, 4.19, 4.038, 3.861], "rise_of_the_valence_top_beyond_its_mean_slope_meV": [-2, -1, 0, 41, 98], "charge_+1": {"change_in_formation_energy_meV": [512, 254, 0, -208, -391], "the_same_at_the_conduction_band_meV": [708, 356, 0, -360, -721], "mean_distance_from_In_to_its_6_nearest_O_Å": [2.126, 2.135, 2.144, 2.153, 2.163], "mean_distance_from_O_to_its_1_nearest_O_Å": [1.331, 1.329, 1.327, 1.325, 1.324]}, "charge_0": {"change_in_formation_energy_meV": [442, 219, 0, -216, -435], "mean_distance_from_In_to_its_7_nearest_O_Å": [2.161, 2.165, 2.17, 2.179, 2.193], "mean_distance_from_O_to_its_1_nearest_O_Å": [1.482, 1.488, 1.493, 1.494, 1.481]}, "charge_-2": {"change_in_formation_energy_meV": [378, 202, 0, -281, -593], "mean_distance_from_In_to_its_7_nearest_O_Å": [2.176, 2.179, 2.186, 2.194, 2.202], "mean_distance_from_O_to_its_2_nearest_Ga_Å": [1.981, 1.937, 1.935, 1.944, 1.955], "mean_distance_from_O_to_its_3_nearest_Ga_Å": [1.915, 1.917, 1.929, 1.937, 1.944]}, "(+1/0)_above_the_valence_band_eV": [1.399, 1.435, 1.47, 1.461, 1.426], "(0/-2)_above_the_valence_band_eV": [3.04, 3.064, 3.072, 3.04, 2.993]}, "uniaxial_stress_along_[1 0 0]": {"strain_%": [-1.0, 0.0, 1.0], "stress_GPa": [-1.6, 0.0, 1.59], "volume_change_per_unit_strain": 0.39, "band_gap_eV": [4.221, 4.19, 4.157], "charge_+1": {"change_in_formation_energy_meV": [38, 0, -35], "the_same_at_the_conduction_band_meV": [69, 0, -68], "mean_distance_from_In_to_its_6_nearest_O_Å": [2.143, 2.144, 2.146], "mean_distance_from_O_to_its_1_nearest_O_Å": [1.327, 1.327, 1.327]}, "charge_0": {"change_in_formation_energy_meV": [20, 0, -18], "mean_distance_from_In_to_its_7_nearest_O_Å": [2.17, 2.17, 2.171], "mean_distance_from_O_to_its_1_nearest_O_Å": [1.492, 1.493, 1.494]}, "charge_-2": {"change_in_formation_energy_meV": [-62, 0, 58], "mean_distance_from_In_to_its_7_nearest_O_Å": [2.184, 2.186, 2.187], "mean_distance_from_O_to_its_2_nearest_Ga_Å": [1.923, 1.935, 1.947], "mean_distance_from_O_to_its_3_nearest_Ga_Å": [1.931, 1.929, 1.929]}, "(+1/0)_above_the_valence_band_eV": [1.452, 1.47, 1.486], "(0/-2)_above_the_valence_band_eV": [3.031, 3.072, 3.111]}}, "run_times": ["HSE06 relaxation and search for lower states of the perfect supercell, in the DFT code (170 atoms): 29 s on one H200.", "HSE06 relaxation and search for lower states, in the DFT code, 3 runs (171 atoms): 31 to 36 s each on one H100.", "HSE06 relaxations and searches for lower states under strain of the perfect supercell, in the DFT code, 2 runs (170 atoms): 53 to 57 s each on one H200.", "HSE06 relaxations and searches for lower states under strain of the perfect supercell, in the DFT code (170 atoms): 91 s on one H100.", "HSE06 relaxations and searches for lower states under strain, in the DFT code, 3 runs (171 atoms): 194 to 224 s each on one H100.", "DD-r²SCAN relaxation and search for lower states of the perfect supercell, in the DFT code (170 atoms): 42 s on one H200.", "DD-r²SCAN relaxation and search for lower states, in the DFT code, 3 runs (171 atoms): 44 to 46 s each on one H100.", "r²SCAN relaxation and search for lower states of the perfect supercell, in the DFT code (170 atoms): 139 s on 8 vCPUs (AMD EPYC).", "r²SCAN relaxation and search for lower states, in the DFT code, 3 runs (171 atoms): 188 to 400 s each on 8 vCPUs (AMD EPYC)."]}